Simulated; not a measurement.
{"formula": "YBO2Te", "space_group": "Cmc2_1", "property": "Raman spectrum", "method": {"name": "harmonic modes at Γ, from force constants, Born charges and Raman tensors by perturbation theory in r²SCAN, with Placzek's formula for a powder's areas at 532 nm and 300 K, off resonance", "program": "The DFT code, with our own scripts for the modes, their symmetries and their areas", "known_error": "In our tests on 40 insulators, half of 110 measured Raman lines were met within 1.4%, and nine in ten within 7%; the line of largest area was the one that is measured strongest in 8 of 10 crystals (whose spectra we took from memory), and no efficiency was set against a measured one."}, "notes": ["Strongest means of largest area. Widths aren't calculated, and a narrow line may stand taller.", "Only a few kinds of bond are examined in naming a mode's motion, so it may also stretch others.", "Stability away from Γ wasn't calculated.", "The values leave out spin–orbit coupling.", "The remaining notes are on the crystal's structure and ground state.", "The gap in r²SCAN is typically 20 to 30% too narrow, by our tests."], "caution": "Some of these results are doubtful; see the notes after them.", "values": {"lines_allowed_by_symmetry": 27, "strongest_line_cm-1": 184, "strongest_line_percent_of_area": 50, "strongest_line_efficiency_1e-9_per_cm_per_sr": 240, "total_efficiency_1e-9_per_cm_per_sr": 470, "lines": [{"frequency_cm-1": 67, "symmetry": "B2", "area_percent_of_strongest": 4, "kinetic_energy_and_motion": "Te 95%"}, {"frequency_cm-1": 71, "symmetry": "A2", "area_percent_of_strongest": "<1", "kinetic_energy_and_motion": "Y 47%, Te 44%"}, {"frequency_cm-1": 89, "symmetry": "A1", "area_percent_of_strongest": 4, "kinetic_energy_and_motion": "Te 54%, Y 32%"}, {"frequency_cm-1": 89, "symmetry": "B1", "area_percent_of_strongest": 3, "kinetic_energy_and_motion": "O 65%, B 23%"}, {"frequency_cm-1": 92, "symmetry": "A1", "area_percent_of_strongest": 28, "kinetic_energy_and_motion": "Te 92%"}, {"frequency_cm-1": 129, "symmetry": "B2", "area_percent_of_strongest": 1, "kinetic_energy_and_motion": "Y 88%"}, {"frequency_cm-1": 138, "symmetry": "B2", "area_percent_of_strongest": "<1", "kinetic_energy_and_motion": "Te 47%, Y 40%"}, {"frequency_cm-1": 155, "symmetry": "B1", "area_percent_of_strongest": 1, "kinetic_energy_and_motion": "Y 53%, Te 45%"}, {"frequency_cm-1": 158, "symmetry": "A2", "area_percent_of_strongest": 5, "kinetic_energy_and_motion": "Y 51%, Te 47%"}, {"frequency_cm-1": 165, "symmetry": "A2", "area_percent_of_strongest": 2, "kinetic_energy_and_motion": "O 98%"}, {"frequency_cm-1": 178, "symmetry": "A2", "area_percent_of_strongest": 1, "kinetic_energy_and_motion": "O 82%"}, {"frequency_cm-1": 182, "symmetry": "B1", "area_percent_of_strongest": 12, "kinetic_energy_and_motion": "O 92%"}, {"frequency_cm-1": 184, "symmetry": "A1", "area_percent_of_strongest": 100, "kinetic_energy_and_motion": "Y 94%"}, {"frequency_cm-1": 211, "symmetry": "A1", "area_percent_of_strongest": "<1", "kinetic_energy_and_motion": "O 48%, Y 33%, B 20%"}, {"frequency_cm-1": 250, "symmetry": "B2", "area_percent_of_strongest": "<1", "kinetic_energy_and_motion": "O 55%, Y 31%"}, {"frequency_cm-1": 358, "symmetry": "A1", "area_percent_of_strongest": 3, "kinetic_energy_and_motion": "O 92%"}, {"frequency_cm-1": 440, "symmetry": "B2", "area_percent_of_strongest": 3, "kinetic_energy_and_motion": "O 94%"}, {"frequency_cm-1": 632, "symmetry": "A2", "area_percent_of_strongest": "<1", "kinetic_energy_and_motion": "B 90%"}, {"frequency_cm-1": 684, "symmetry": "A1", "area_percent_of_strongest": 6, "kinetic_energy_and_motion": "O 72%, B 28%"}, {"frequency_cm-1": 690, "symmetry": "B1", "area_percent_of_strongest": 2, "kinetic_energy_and_motion": "B 70%, O 30%"}, {"frequency_cm-1": 728, "symmetry": "B2", "area_percent_of_strongest": "<1", "kinetic_energy_and_motion": "O 88%"}, {"frequency_cm-1": 753, "symmetry": "A1", "area_percent_of_strongest": 7, "kinetic_energy_and_motion": "O 87%"}, {"frequency_cm-1": 1112, "symmetry": "B2", "area_percent_of_strongest": "<1", "kinetic_energy_and_motion": "O 99%; stretches B–O"}, {"frequency_cm-1": 1216, "symmetry": "A1", "area_percent_of_strongest": "<1", "kinetic_energy_and_motion": "B 53%, O 47%; stretches B–O"}, {"frequency_cm-1": 1236, "symmetry": "B2", "area_percent_of_strongest": "<1", "kinetic_energy_and_motion": "B 88%; stretches B–O"}, {"frequency_cm-1": 1452, "symmetry": "B2", "area_percent_of_strongest": "<1", "kinetic_energy_and_motion": "B 72%, O 28%; stretches B–O"}, {"frequency_cm-1": 1484, "symmetry": "A1", "area_percent_of_strongest": 13, "kinetic_energy_and_motion": "B 71%, O 29%; stretches B–O"}], "optical_modes_by_where_symmetry_allows_them": {"Raman": "5A2", "Raman and infrared": "9A1 + 4B1 + 9B2"}, "mean_electronic_permittivity": 4.62}, "structure": {"cell": {"a": 6.101, "b": 16.483, "c": 4.229}, "sites": [["Y", "4a", 0, 0.1783, 0], ["B", "4a", 0, 0.0403, 0.4151], ["O", "4a", 0, 0.0308, 0.0871], ["O", "4a", 0, 0.1164, 0.5153], ["Te", "4a", 0, 0.3227, 0.5057]], "relaxed_in": "r²SCAN", "starting_structure": "a guess, made by putting other elements into another crystal's structure, and relaxing or resizing it with learned potentials"}, "ground_state": {"method": "r²SCAN", "program": "dft", "energy_above_hull_meV_per_atom": 0, "magnetic_order": "none"}, "notes_on_the_results": {"notes": ["In the vibration at 184 cm⁻¹, with the largest move of an atom taken as 0.1 Å, the first-order changes of length include +0.02 to +0.10 Å for Y–O (2.29 to 2.46 Å long, and changing most at 2.46) and −0.09 to 0.00 Å for Y–Te (3.05 to 3.20 Å long, and changing most at 3.17).", "For the three strongest lines, the sites with at least 15% of the kinetic energy are: Y (94%) in the A1 line at 184 cm⁻¹; Te (92%) in the A1 line at 92 cm⁻¹; B (71%) and O2 (28%) in the A1 line at 1484 cm⁻¹. An element's sites are numbered in the structure's order.", "With a least direct gap of only 2.24 eV in r²SCAN, the Raman strengths are rough, and in our test a gap of 1.2 eV gave ZnO the wrong strongest line. They grow fast as a gap narrows, so any error in the gap shows in them, and a laser of 2.33 eV that is near the real gap, or above it, gives other strengths, by resonance.", "Polar modes are given at their transverse frequencies, with only the Raman area that is scattered within about 15 cm⁻¹ of those. Their longitudinal and oblique waves scatter at other frequencies, up to 1566 cm⁻¹, and are left out of the lines, the total and the shares."]}, "run_times": {"this_property": ["r²SCAN DFPT Γ-point phonons, permittivity and Born charges with their ground state (10 atoms, 80 k-points, further k-points of its own for the field's response): 40 s on 16 vCPUs (AMD EPYC).", "r²SCAN DFPT Raman tensors and χ⁽²⁾ with their ground state (10 atoms, 96 k-points, 704-point k-mesh for the density and further k-points of its own for the field's response): 3.8 min on 16 vCPUs (Intel Xeon).", "Together these used 71 vCPU-minutes."]}}